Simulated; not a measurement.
{"property": "local vibrational modes of a defect", "host": "α-Al₂O₃", "formula": "Al2O3", "defect": "C on a site of O paired with Ge on a site of Al", "symbol": "C_O–Ge_Al", "charge": "-1", "space_group_of_the_host": "R-3c", "series": ["Local modes of C on a site of O paired with another defect, in α-Al₂O₃", "Local modes of C_O–Ge_Al in α-Al₂O₃, by charge", "Local modes of C_O–Ge_Al(-1) across hosts"], "method": "Every value is calculated by DFT, and not measured, in the plane-wave PAW program VASP 6.6.1, and is in the meta-GGA r²SCAN unless it's under another method's name. The cell has 80 sites, on the lattice of r²SCAN in our DFT code, with one mean-value k-point, a cutoff of 500 eV and the PAW files Al, C_GW_new, Ge_d and O_GW_new. Its charge has a uniform background, and its forces no correction for that. Each run began with a rough one in PBEsol, from neutral atoms, whose mismatch in charge can set off a BRMIX warning there. The form and spin that it starts from were the lowest at this charge in HSE06, in a search of many sites, shapes and spins in our DFT code, on an earlier build, in which this charge is stable for some Fermi levels. That leaves out states whose carrier spreads into the host's bands. Such a search misses a lower form in about 4% of cases. r²SCAN relaxed that start, and moved the light atom (C#1) by ±0.02 Å along three axes. The other force constants began as the perfect supercell's in r²SCAN, with guessed springs for new bonds. Those that a local mode needs were then calculated, by further moves along it, until at least 95% of it lay along calculated moves. That analysis is by our own code. To compare methods, the screened hybrid HSE06 and the GGAs PBEsol and RPBE were each set to relax the defect in that cell, and to move it there along the highest of those modes, up to three (only the highest of a degenerate set), allowing for a small change in their shape. All keep that one lattice. Each method's own would change its values. There is no dispersion term, spin–orbit coupling, temperature or zero-point expansion of the lattice.", "lab_check": "For modes of heavier atoms, r²SCAN passed a check against 45 measured lines in semiconductors, with none in an oxide. It found no mode for one. Its harmonic values of the rest were 2.0% off on average and 9% at worst, and its changes between defects in one host were 8% off, with the right sign in 269 of the 270 that were over 3%. HSE06 was about 2% off, and PBEsol and RPBE 3 to 4% too low. Over both H and heavier atoms, 45 isotope shifts were 4.6% off. Most of the measured lines were read in abstracts, reviews and tables, and no mode in a gap of the host's bands was among them.", "known_error": "In 95 defects in oxides, nitrides and other crystals with wide gaps, a cell of about twice this size changed local modes by 0.5% on average and 2.6% at most, but for one that relaxed otherwise. A 2×2×2 k-mesh changed those of about 120 defects by 0.2% on average and 3% at most. Harder PAW files at 950 eV changed 115 defects' modes by 0.5% on average and 7% at most. Moving every atom changed three defects' by at most 0.2%. A mode near a band's edge can count as local in one cell and not in another, and one can be missed if it's weakly localised, above all in a gap, or if it lies mostly on a displaced neighbour. Under 1,000 cm⁻¹ HSE06's values, which come from its forces, are now and then rough. ", "definitions": "A local mode here lies outside the perfect crystal's phonon bands (over 1% above their top, or in a gap and 2.5% clear of them), and has at least 30% of its kinetic energy on the light atoms and their neighbours. The defect's other atoms may have modes of their own, which are given apart, and only where they were calculated and lie over 2% above the bands. The point group is that of the atoms within about 3 Å of the defect, to 0.05 Å. Modes that it makes degenerate are given as one, at their mean, since the cell's shape and its k-points can split them, and can lower the point group too. Wavenumbers are harmonic unless they're called anharmonic, and are for each element's commonest isotope. Whether a mode shows in infrared absorption or Raman scattering isn't calculated. A light atom's force constants and own wavenumbers are with every other atom held, along its three principal axes, and aren't lines of a spectrum. Its quartiles are those of the wavenumbers among which its kinetic energy along that axis is shared once all atoms move. Inside the host's bands these are rough, since they rest mostly on the perfect crystal's force constants, and are no sharp lines. A small v is a vacancy.", "structure_in_r²SCAN": {"shape": "One C lies on a 4-fold site of O, with 1 Ge at 1.77 Å and 3 Al at 1.86 to 1.93 Å. One Ge lies on a 6-fold site of Al, with 1 C at 1.77 Å and 5 O at 1.89 to 2.16 Å. Those two atoms are 1.77 Å apart.", "point_group": "C1", "atoms_Å": {"C#1": "0.000 0.000 0.000", "Ge#2": "0.723 -1.465 -0.677", "Al#3": "-1.651 -0.147 0.837", "Al#4": "0.747 1.207 -1.297", "Al#5": "0.719 1.199 1.325"}, "largest_force_left_eV/Å": 0.006}, "electrons_in_r²SCAN": {"net_spin_μB": 0, "least_gap_within_one_spin_at_the_k_point_eV": 3.73, "energies_of_other_net_spins_above_it_unrelaxed_eV": {"2 μB": 3.79}}, "top_of_the_host's_phonon_bands_in_r²SCAN": "877 cm⁻¹, from the force constants of a perfect cell of 190 sites. Those lack the long-range field of the longest longitudinal optical waves, which may lie higher, or in a gap. Without that field a gap among the optical bands can also close, and a mode in it then isn't listed.", "local_modes": [{"r²SCAN_wavenumber_cm⁻¹": 1086, "degeneracy": 1, "lies": "24% above the host's phonon bands", "shares_of_its_kinetic_energy": {"C#1": 0.87, "Al#3": 0.04, "Ge#2": 0.03}, "moves_for_a_longest_of_1": {"C#1": "-0.56 0.54 0.62", "Ge#2": "0.03 -0.06 -0.03", "Al#3": "0.12 0.00 -0.07", "Al#5": "-0.01 -0.05 -0.05"}, "changes_of_bonds_with_those_moves": {"C#1–Ge#2": 1.0, "C#1–Al#3": -0.88, "C#1–Al#4": 0.33, "C#1–Al#5": -0.63}, "direction_of_C#1's_move": "51° from the c axis", "isotopes_in_r²SCAN": [{"change": "¹³C in place of ¹²C at C#1", "wavenumber_cm⁻¹": 1048, "shift_cm⁻¹": -37.1}], "by_method_cm⁻¹": {"r²SCAN": 1086, "HSE06": 1082, "PBEsol": 1065, "RPBE": 1077}, "methods'_range_as_%_of_their_mean": 1.9}, {"r²SCAN_wavenumber_cm⁻¹": 955, "degeneracy": 1, "lies": "9% above the host's phonon bands", "shares_of_its_kinetic_energy": {"C#1": 0.77, "Al#3": 0.05, "Al#4": 0.04}, "moves_for_a_longest_of_1": {"C#1": "-0.58 -0.80 0.13", "Al#3": "0.15 0.04 -0.08", "Al#4": "0.07 0.10 -0.08", "Al#5": "0.05 0.07 0.05"}, "changes_of_bonds_with_those_moves": {"C#1–Ge#2": -0.42, "C#1–Al#3": -0.81, "C#1–Al#4": 0.96, "C#1–Al#5": 0.73}, "direction_of_C#1's_move": "82° from the c axis", "isotopes_in_r²SCAN": [{"change": "¹³C in place of ¹²C at C#1", "wavenumber_cm⁻¹": 927, "shift_cm⁻¹": -28.3}], "by_method_cm⁻¹": {"r²SCAN": 955, "HSE06": 954, "PBEsol": 935, "RPBE": 948}, "methods'_range_as_%_of_their_mean": 2.1}], "light_atoms_in_r²SCAN": [{"atom": "C#1", "neighbours_Å": {"Ge#2": 1.768, "Al#3": 1.857, "Al#4": 1.923, "Al#5": 1.926}, "principal_axes": [{"axis": "0.53 -0.59 -0.61", "force_constant_eV/Å²": 46.6, "own_wavenumber_cm⁻¹": 1028, "quartiles_cm⁻¹": [1090, 1090, 1090]}, {"axis": "0.62 0.76 -0.19", "force_constant_eV/Å²": 33.8, "own_wavenumber_cm⁻¹": 876, "quartiles_cm⁻¹": [960, 960, 960]}, {"axis": "-0.58 0.28 -0.77", "force_constant_eV/Å²": 16.3, "own_wavenumber_cm⁻¹": 608, "quartiles_cm⁻¹": [450, 650, 710]}]}], "bonds_by_method_Å": {"C#1–Ge#2": {"r²SCAN": 1.768, "HSE06": 1.772, "PBEsol": 1.77, "RPBE": 1.77}}, "host_crystal": {"primitive_cell_Å": ["-4.7596 0.0000 0.0000", "2.3798 -4.1219 0.0000", "-2.3798 1.3740 4.3321"], "supercell_matrices": {"80 sites": [[-2, -2, 0], [-2, 0, 0], [0, 0, -2]]}}, "run_times": ["r²SCAN relaxation, force constants and local modes, in VASP, in the small cell (80 atoms): 933 s on 16 vCPUs (AMD EPYC).", "HSE06 relaxation and displacements, in VASP, in the small cell (80 atoms): 1,222 s on 16 vCPUs (AMD EPYC).", "PBEsol relaxation and displacements, in VASP, in the small cell (80 atoms): 294 s on 16 vCPUs (AMD EPYC).", "RPBE relaxation and displacements, in VASP, in the small cell (80 atoms): 385 s on 16 vCPUs (Intel Xeon).", "r²SCAN single point at another spin, in VASP, in the small cell (80 atoms): 87 s on 16 vCPUs (AMD EPYC)."]}